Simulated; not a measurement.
{"series": "Wet etching of Si(OSiH₃)(OH)₂–OSiH₃ by HF₂⁻", "what_changes": "the number of explicit waters", "about": "These values are gathered from the members' own records, and the series may have further members that aren't given here. A pair of members is compared in the methods that have both. The methods disagree on it if two put it in opposite orders, each by more than any stated margin, and it's otherwise too close to tell if one is within that margin. Signs are counted likewise. A percentage is null where the mean size is within the margin. Agreement between methods doesn't show that they're right.", "quantities": [{"quantity": "the free-energy barrier at 25 °C, in kJ/mol, as the largest rise from the separate reactants, their complex or an intermediate", "methods_and_checks": ["Each cluster is a free molecule, whose name gives the bond that breaks after a dash, or as atoms 1 and 2 of its SMILES, and one step's rate isn't a film's etch rate. The functionals' values are def2-TZVPD single points by PySCF 2.15.1, in SMD water unless another continuum is named, on B3LYP-D4's structures, which a learned potential proposed, and with B3LYP-D4's vibrations. Any CCSD(T) is Psi4 1.11's DLPNO, with MP2's correction to the basis limit and ωB97M-V's solvation. The separate reactants are the cluster alone, and the etchant with its waters, each at 1 mol/L but for water, which is pure. Every method's barrier is along the path whose top is the lowest found by ωB97M-V, though it may start from a minimum beside that path, and every method's highest free energy is on that same path, which needn't be the lowest by the other methods. These calculations missed their check against measurements. ωB97M-V's barriers are 13 kJ/mol (17%) off on average for molecules in water, and order 49 of 53 clearly different pairs rightly, but its differences are about as far off as the measured ones are large. Against films' etch rates it's 27 kJ/mol (30%) off for Si, Ge and their compounds, and 44 (54%) too low for metals' oxides. It orders only 24 of 35 clear pairs of films rightly, and wrongly makes nitride faster than silica in dilute HF, and Ge slower than Si in H₂O₂.", {"for": ["no further water molecules", "1 further water molecule"], "about": "The continuum alone hydrates a small ion too weakly, so with few waters the separate reactants lie too high, by tens of kJ/mol where there are none, and the levels above them are too low. The barrier can still be much higher, with so little water to carry a proton or hydrate the group that leaves."}], "members": [{"member": "no further water molecules", "note": "Associative.", "ωB97M-V": 36.7, "PBE0-D3(BJ)": 44.3, "r²SCAN-D4": 38.4, "LC-ωPBE-D3(BJ)": 41.3, "CCSD(T)": 38.7, "ωB97M-V in C-PCM": 38.0}, {"member": "1 further water molecule", "note": "Associative.", "ωB97M-V": 38.2, "PBE0-D3(BJ)": 47.8, "r²SCAN-D4": 38.2, "LC-ωPBE-D3(BJ)": 48.3, "CCSD(T)": 41.8, "ωB97M-V in C-PCM": 40.5}, {"member": "2 further water molecules", "note": "Associative.", "ωB97M-V": 52.7, "PBE0-D3(BJ)": 60.8, "r²SCAN-D4": 51.7, "LC-ωPBE-D3(BJ)": 62.3, "CCSD(T)": 58.5, "ωB97M-V in C-PCM": 52.1}, {"member": "3 further water molecules", "note": "Associative. Its record lists a doubt.", "ωB97M-V": 56.4, "PBE0-D3(BJ)": 58.3, "r²SCAN-D4": 43.6, "LC-ωPBE-D3(BJ)": 64.7, "CCSD(T)": 71.1, "ωB97M-V in C-PCM": 55.1}, {"member": "4 further water molecules", "note": "Associative.", "ωB97M-V": 50.6, "PBE0-D3(BJ)": 53.5, "r²SCAN-D4": 35.8, "LC-ωPBE-D3(BJ)": 61.1, "ωB97M-V in C-PCM": 52.7}, {"member": "6 further water molecules", "note": "Associative.", "ωB97M-V": 43.6, "PBE0-D3(BJ)": 45.9, "r²SCAN-D4": 35.1, "LC-ωPBE-D3(BJ)": 46.9, "ωB97M-V in C-PCM": 51.7}], "agreement": {"margin": 4.0, "all methods": {"on_each_member's_sign": {"agree": 6, "disagree": 0}, "on_each_pair's_order": {"agree": 4, "disagree": 1, "too_close_to_tell": 10}}, "PBE0-D3(BJ) against ωB97M-V": {"on_each_member's_sign": {"agree": 6, "disagree": 0}, "on_each_pair's_order": {"agree": 10, "disagree": 0, "too_close_to_tell": 5}, "mean_difference": 5.4, "mean_absolute_difference_as_percent_of_the_mean_size": 11.6, "mean_absolute_difference_in_changes_between_members_as_percent_of_their_mean_size": 40.7}, "r²SCAN-D4 against ωB97M-V": {"on_each_member's_sign": {"agree": 6, "disagree": 0}, "on_each_pair's_order": {"agree": 7, "disagree": 0, "too_close_to_tell": 8}, "mean_difference": -5.9, "mean_absolute_difference_as_percent_of_the_mean_size": 13.9, "mean_absolute_difference_in_changes_between_members_as_percent_of_their_mean_size": 86.2}, "LC-ωPBE-D3(BJ) against ωB97M-V": {"on_each_member's_sign": {"agree": 6, "disagree": 0}, "on_each_pair's_order": {"agree": 10, "disagree": 0, "too_close_to_tell": 5}, "mean_difference": 7.73, "mean_absolute_difference_as_percent_of_the_mean_size": 16.7, "mean_absolute_difference_in_changes_between_members_as_percent_of_their_mean_size": 36.1}, "ωB97M-V in C-PCM against ωB97M-V": {"on_each_member's_sign": {"agree": 6, "disagree": 0}, "on_each_pair's_order": {"agree": 8, "disagree": 0, "too_close_to_tell": 7}, "mean_difference": 1.98, "mean_absolute_difference_as_percent_of_the_mean_size": 5.6, "mean_absolute_difference_in_changes_between_members_as_percent_of_their_mean_size": 37.9}, "CCSD(T) against ωB97M-V": {"on_each_member's_sign": {"agree": 4, "disagree": 0}, "on_each_pair's_order": {"agree": 4, "disagree": 0, "too_close_to_tell": 2}, "mean_difference": 6.52, "mean_absolute_difference_as_percent_of_the_mean_size": 14.2, "mean_absolute_difference_in_changes_between_members_as_percent_of_their_mean_size": 54.8}}}, {"quantity": "the path's highest free energy above the separate reactants at 25 °C, in kJ/mol", "methods_and_checks": ["Each cluster is a free molecule, whose name gives the bond that breaks after a dash, or as atoms 1 and 2 of its SMILES, and one step's rate isn't a film's etch rate. The functionals' values are def2-TZVPD single points by PySCF 2.15.1, in SMD water unless another continuum is named, on B3LYP-D4's structures, which a learned potential proposed, and with B3LYP-D4's vibrations. Any CCSD(T) is Psi4 1.11's DLPNO, with MP2's correction to the basis limit and ωB97M-V's solvation. The separate reactants are the cluster alone, and the etchant with its waters, each at 1 mol/L but for water, which is pure. Every method's barrier is along the path whose top is the lowest found by ωB97M-V, though it may start from a minimum beside that path, and every method's highest free energy is on that same path, which needn't be the lowest by the other methods. These calculations missed their check against measurements. ωB97M-V's barriers are 13 kJ/mol (17%) off on average for molecules in water, and order 49 of 53 clearly different pairs rightly, but its differences are about as far off as the measured ones are large. Against films' etch rates it's 27 kJ/mol (30%) off for Si, Ge and their compounds, and 44 (54%) too low for metals' oxides. It orders only 24 of 35 clear pairs of films rightly, and wrongly makes nitride faster than silica in dilute HF, and Ge slower than Si in H₂O₂.", {"for": ["no further water molecules", "1 further water molecule"], "about": "The continuum alone hydrates a small ion too weakly, so with few waters the separate reactants lie too high, by tens of kJ/mol where there are none, and the levels above them are too low. The barrier can still be much higher, with so little water to carry a proton or hydrate the group that leaves."}], "members": [{"member": "no further water molecules", "ωB97M-V": 31.5, "PBE0-D3(BJ)": 37.6, "r²SCAN-D4": 25.2, "LC-ωPBE-D3(BJ)": 41.3, "CCSD(T)": 34.8, "ωB97M-V in C-PCM": 33.3}, {"member": "1 further water molecule", "ωB97M-V": 38.2, "PBE0-D3(BJ)": 47.8, "r²SCAN-D4": 38.2, "LC-ωPBE-D3(BJ)": 48.3, "CCSD(T)": 41.8, "ωB97M-V in C-PCM": 40.5}, {"member": "2 further water molecules", "ωB97M-V": 52.7, "PBE0-D3(BJ)": 60.8, "r²SCAN-D4": 51.7, "LC-ωPBE-D3(BJ)": 62.3, "CCSD(T)": 58.5, "ωB97M-V in C-PCM": 52.1}, {"member": "3 further water molecules", "ωB97M-V": 56.4, "PBE0-D3(BJ)": 58.3, "r²SCAN-D4": 43.6, "LC-ωPBE-D3(BJ)": 64.7, "CCSD(T)": 71.1, "ωB97M-V in C-PCM": 55.1}, {"member": "4 further water molecules", "ωB97M-V": 50.6, "PBE0-D3(BJ)": 53.5, "r²SCAN-D4": 35.8, "LC-ωPBE-D3(BJ)": 61.1, "ωB97M-V in C-PCM": 52.7}, {"member": "6 further water molecules", "ωB97M-V": 43.6, "PBE0-D3(BJ)": 45.9, "r²SCAN-D4": 35.1, "LC-ωPBE-D3(BJ)": 46.9, "ωB97M-V in C-PCM": 51.7}], "agreement": {"margin": 4.0, "all methods": {"on_each_member's_sign": {"agree": 6, "disagree": 0}, "on_each_pair's_order": {"agree": 7, "disagree": 1, "too_close_to_tell": 7}}, "PBE0-D3(BJ) against ωB97M-V": {"on_each_member's_sign": {"agree": 6, "disagree": 0}, "on_each_pair's_order": {"agree": 12, "disagree": 0, "too_close_to_tell": 3}, "mean_difference": 5.15, "mean_absolute_difference_as_percent_of_the_mean_size": 11.3, "mean_absolute_difference_in_changes_between_members_as_percent_of_their_mean_size": 33.8}, "r²SCAN-D4 against ωB97M-V": {"on_each_member's_sign": {"agree": 6, "disagree": 0}, "on_each_pair's_order": {"agree": 10, "disagree": 0, "too_close_to_tell": 5}, "mean_difference": -7.23, "mean_absolute_difference_as_percent_of_the_mean_size": 15.9, "mean_absolute_difference_in_changes_between_members_as_percent_of_their_mean_size": 63.8}, "LC-ωPBE-D3(BJ) against ωB97M-V": {"on_each_member's_sign": {"agree": 6, "disagree": 0}, "on_each_pair's_order": {"agree": 11, "disagree": 0, "too_close_to_tell": 4}, "mean_difference": 8.6, "mean_absolute_difference_as_percent_of_the_mean_size": 18.9, "mean_absolute_difference_in_changes_between_members_as_percent_of_their_mean_size": 23.8}, "ωB97M-V in C-PCM against ωB97M-V": {"on_each_member's_sign": {"agree": 6, "disagree": 0}, "on_each_pair's_order": {"agree": 9, "disagree": 0, "too_close_to_tell": 6}, "mean_difference": 2.07, "mean_absolute_difference_as_percent_of_the_mean_size": 5.9, "mean_absolute_difference_in_changes_between_members_as_percent_of_their_mean_size": 32.0}, "CCSD(T) against ωB97M-V": {"on_each_member's_sign": {"agree": 4, "disagree": 0}, "on_each_pair's_order": {"agree": 5, "disagree": 0, "too_close_to_tell": 1}, "mean_difference": 6.85, "mean_absolute_difference_as_percent_of_the_mean_size": 15.3, "mean_absolute_difference_in_changes_between_members_as_percent_of_their_mean_size": 40.8}}}]}